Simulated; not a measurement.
{"formula": "In7RhGeO8", "space_group": "F-43m", "property": "Bader charges", "method": {"name": "r²SCAN, with Bader's analysis of the density", "program": "our DFT code", "known_error": "In our tests on over 100 crystals, our DFT code's and VASP's mean charges of an element differed by 0.01 e in the median, and by about 0.3 e at most, in perchlorates, where our DFT code's match a calculation with all the electrons."}, "notes": ["Sites are numbered by element in the order of the structure's list, and are given only where an element's atoms differ by 0.05 e or more.", "A Bader charge is not an oxidation state: in a salt it's usually smaller, and in an alloy it also counts how the atoms share the space.", "Our own script averages the atoms' charges, and gives any maximum of the density on a bond between two like atoms of a non-metal or metalloid to those atoms.", "The remaining notes are on the crystal's structure and ground state.", "The gap of an oxide of Zn, Cd, In or tetravalent Sn in r²SCAN is often half the real one."], "values": {"mean_charges_e": {"In": 1.31, "Rh": -1.12, "Ge": 2.42, "O": -1.31}, "charges_of_unlike_sites_e": {"In1": 1.82, "In2": 1.23}, "mean_basin_volumes_Å3": {"In": 17.1, "Rh": 22.1, "Ge": 7.9, "O": 13.9}}, "structure": {"cell": {"a": 10.143}, "sites": [["In", "4a", 0, 0, 0], ["In", "24g", 0.4994, 0.25, 0.25], ["Rh", "4c", 0.25, 0.25, 0.25], ["Ge", "4b", 0.5, 0.5, 0.5], ["O", "16e", 0.6012, 0.6012, 0.6012], ["O", "16e", 0.8796, 0.8796, 0.8796]], "relaxed_in": "r²SCAN", "starting_structure": "a guess, made by putting other elements into another crystal's structure, and relaxing or resizing it with learned potentials"}, "ground_state": {"method": "r²SCAN", "program": "our DFT code", "energy_above_hull_meV_per_atom": 0, "magnetic_order": "none"}, "run_times": {"this_property": ["Our DFT code, r²SCAN single point with Bader charges (17 atoms, 6×6×6 k-mesh): 15 s on 4 vCPUs (AMD EPYC)."]}}